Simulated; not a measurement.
{"formula": "ZrNi4", "space_group": "Imma", "property": "magnetic ground state among collinear orders", "method": {"name": "r²SCAN", "program": "dft", "known_error": "On metals of V to Ni other than oxides and halides in our tests, it told rightly whether a magnet has a net moment or is an antiferromagnet in 82 of 96, made strong magnets' net moments 14% too large on average, and gave moments to 13 of 22 that have no magnetic order. Its competing phases and elements may have used any of our builds. Put on one zero, their energies agreed within 0.13 meV per atom in nine of ten, but about one magnetic run in fifty ended in another state."}, "notes": ["The moments are spins alone, and a site's is that within a sphere whose radius is about 0.4 of its atom's shortest bond.", "A label such as Ni3 counts that element's sites, in the structure's order."], "caution": "Some of these results are doubtful; see the notes after them.", "structure": {"cell": {"a": 3.871, "b": 5.262, "c": 12.223}, "sites": [["Zr", "4e", 0, 0.25, 0.3878], ["Ni", "4a", 0, 0, 0], ["Ni", "4e", 0, 0.25, 0.6087], ["Ni", "8h", 0, 0.0285, 0.8032]], "relaxed_in": "r²SCAN", "starting_structure": "a guess, made by putting other elements into a known structure and scaling its cell"}, "values": {"magnetic_order": "ferromagnetic", "kind_of_order_is_decided_in_this_method": false, "net_moment_μB_per_formula_unit": 0.11, "magnetisation_T": 0.021, "site_moments_μB": {"Ni3": 0.07}, "spin_polarisation_at_fermi_level_percent": -24, "list_of_orders": [{"order": "parallel spins", "energy_meV_per_magnetic_atom": 0}, {"order": "no moments", "energy_meV_per_magnetic_atom": 0.3}]}, "ground_state": {"method": "r²SCAN", "program": "dft", "energy_above_hull_meV_per_atom": 68}, "notes_on_the_results": {"notes": ["By their coarse meshes of k-points, the list's energies can be several meV off.", "The polarisation is averaged over about 0.1 eV, and is negative since it favours the minority spin.", "Another structure of this formula, one built by analogy with a form of ErNi₄, in space group C2/m, lies 66 meV per atom below the crystal.", "The magnetic order is undecided, since the lowest states are too close to rank with confidence. The values are for one of them. DFT often gives a metal weak moments that the real one lacks, so this one's may not be real.", "This is the lowest state found from seven collinear starts. The list's distances and energies, per magnetic atom, are from rougher runs with fewer k-points, on the structure relaxed from parallel spins. With the two compared states relaxed and with the full k-points, the best other state lies 0.3 meV per magnetic atom higher. The atoms that count as magnetic here are half of the Ni."]}}